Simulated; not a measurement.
{"property": "local vibrational modes of a defect", "host": "α-quartz SiO₂", "formula": "SiO2", "defect": "N on a site of O paired with S on a site of O", "symbol": "N_O–S_O", "charge": "0", "space_group_of_the_host": "P3_221", "series": ["Local modes of N on a site of O paired with another defect, in α-quartz SiO₂", "Local modes of N_O–S_O in α-quartz SiO₂, by charge", "Local modes of N_O–S_O(0) across hosts"], "method": "Every value is calculated by DFT, and not measured, in the plane-wave PAW program VASP 6.6.1, and is in the meta-GGA r²SCAN unless it's under another method's name. The cell has 72 sites, on the lattice of r²SCAN in our DFT code, with one mean-value k-point, a cutoff of 500 eV and the PAW files N_GW_new, O_GW_new, S_GW and Si. Each run began with a rough one in PBEsol. The form and spin that it starts from were the lowest at this charge in HSE06, in a search of many sites, shapes and spins in our DFT code, on an earlier build, in which this charge is stable for some Fermi levels. That leaves out states whose carrier spreads into the host's bands. Such a search misses a lower form in about 4% of cases. r²SCAN relaxed that start, and moved the light atom (N#1) by ±0.02 Å along three axes. The other force constants began as the perfect supercell's in r²SCAN, with guessed springs for new bonds. Those that a local mode needs were then calculated, by further moves along it, until at least 95% of it lay along calculated moves. That analysis is by our own code. To compare methods, the screened hybrid HSE06 and the GGAs PBEsol and RPBE were each set to relax the defect in that cell, and to move one light atom there along its stiffest axis. All keep that one lattice. Each method's own would change its values. There is no dispersion term, spin–orbit coupling, temperature or zero-point expansion of the lattice.", "lab_check": "For modes of heavier atoms, r²SCAN passed a check against 45 measured lines in semiconductors, with none in an oxide. It found no mode for one. Its harmonic values of the rest were 2.0% off on average and 9% at worst, and its changes between defects in one host were 8% off, with the right sign in 269 of the 270 that were over 3%. HSE06 was about 2% off, and PBEsol and RPBE 3 to 4% too low. Over both H and heavier atoms, 45 isotope shifts were 4.6% off. Most of the measured lines were read in abstracts, reviews and tables, and no mode in a gap of the host's bands was among them.", "known_error": "In 95 defects in oxides, nitrides and other crystals with wide gaps, a cell of about twice this size changed local modes by 0.5% on average and 2.6% at most, but for one that relaxed otherwise. A 2×2×2 k-mesh changed those of about 120 defects by 0.2% on average and 3% at most. Harder PAW files at 950 eV changed 115 defects' modes by 0.5% on average and 7% at most. Moving every atom changed three defects' by at most 0.2%. A mode near a band's edge can count as local in one cell and not in another, and one can be missed if it's weakly localised, above all in a gap, or if it lies mostly on a displaced neighbour. Under 1,000 cm⁻¹ HSE06's values, which come from its forces, are now and then rough. ", "definitions": "A local mode here lies outside the perfect crystal's phonon bands (over 1% above their top, or in a gap and 2.5% clear of them), and has at least 30% of its kinetic energy on the light atoms and their neighbours. The defect's other atoms may have modes of their own, which are given apart, and only where they were calculated and lie over 2% above the bands. The point group is that of the atoms within about 3 Å of the defect, to 0.05 Å. Modes that it makes degenerate are given as one, at their mean, since the cell's shape and its k-points can split them, and can lower the point group too. Wavenumbers are harmonic unless they're called anharmonic, and are for each element's commonest isotope. Whether a mode shows in infrared absorption or Raman scattering isn't calculated. A light atom's force constants and own wavenumbers are with every other atom held, along its three principal axes, and aren't lines of a spectrum. Its quartiles are those of the wavenumbers among which its kinetic energy along that axis is shared once all atoms move. Inside the host's bands these are rough, since they rest mostly on the perfect crystal's force constants, and are no sharp lines. A small v is a vacancy.", "structure_in_r²SCAN": {"shape": "One N lies 0.35 Å from a 2-fold site of O, with 2 Si at 1.68 to 1.69 Å. One S lies 0.60 Å from a 2-fold site of O, with 2 Si at 2.09 to 2.10 Å. Those two atoms are 2.77 Å apart.", "point_group": "C1", "atoms_Å": {"N#1": "0.000 0.000 0.000", "Si#2": "-0.968 0.502 -1.275", "Si#3": "0.734 -1.457 0.435", "S#4": "0.651 0.804 -2.573"}, "largest_force_left_eV/Å": 0.009}, "electrons_in_r²SCAN": {"net_spin_μB": 1, "moments_in_the_atoms'_spheres_μB": {"N#1": 0.53, "S#4": 0.13}, "least_gap_within_one_spin_at_the_k_point_eV": 1.93, "energies_of_other_net_spins_above_it_unrelaxed_eV": {"3 μB": 6.38}}, "top_of_the_host's_phonon_bands_in_r²SCAN": "1226 cm⁻¹, from the force constants of a perfect cell of 144 sites. Those lack the long-range field of the longest longitudinal optical waves, which may lie higher, or in a gap. Without that field a gap among the optical bands can also close, and a mode in it then isn't listed.", "local_modes": "In r²SCAN none was found about N#1, whose motion is shared among the host's own modes, or only weakly localised.", "light_atoms_in_r²SCAN": [{"atom": "N#1", "neighbours_Å": {"Si#2": 1.677, "Si#3": 1.688}, "angle_between_them_°": 135, "principal_axes": [{"axis": "-0.56 0.63 -0.54", "force_constant_eV/Å²": 52.5, "own_wavenumber_cm⁻¹": 1009, "quartiles_cm⁻¹": [1070, 1120, 1120]}, {"axis": "0.18 0.73 0.66", "force_constant_eV/Å²": 11.1, "own_wavenumber_cm⁻¹": 464, "quartiles_cm⁻¹": [310, 420, 490]}, {"axis": "0.81 0.28 -0.52", "force_constant_eV/Å²": 5.29, "own_wavenumber_cm⁻¹": 321, "quartiles_cm⁻¹": [210, 320, 390]}]}], "own_wavenumber_of_N#1_along_its_stiffest_axis": {"by_method_cm⁻¹": {"r²SCAN": 1009, "HSE06": 1011, "PBEsol": 1008, "RPBE": 993}, "methods'_range_as_%_of_their_mean": 1.8}, "bonds_by_method_Å": {"mean from N#1 to Si#2 and Si#3": {"r²SCAN": 1.683, "HSE06": 1.685, "PBEsol": 1.679, "RPBE": 1.686}}, "host_crystal": {"primitive_cell_Å": ["4.9192 0.0000 0.0000", "-2.4596 4.2602 0.0000", "0.0000 0.0000 5.4160"], "supercell_matrices": {"72 sites": [[-1, -2, -1], [1, 2, -1], [2, 0, -1]]}}, "run_times": ["r²SCAN relaxation, force constants and local modes, in VASP, in the small cell (72 atoms): 1,948 s on 16 vCPUs (AMD EPYC).", "HSE06 relaxation and displacements, in VASP, in the small cell (72 atoms): 3,036 s on 32 vCPUs (AMD EPYC).", "PBEsol relaxation and displacements, in VASP, in the small cell (72 atoms): 592 s on 16 vCPUs (AMD EPYC).", "RPBE relaxation and displacements, in VASP, in the small cell (72 atoms): 651 s on 16 vCPUs (Intel Xeon).", "r²SCAN single point at another spin, in VASP, in the small cell (72 atoms): 206 s on 16 vCPUs (AMD EPYC)."]}